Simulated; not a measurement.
{"material": "P-4m2 InGaSb₂(100) [zincblende (110)] on Pnma CaSnO₃(100)", "family": "junctions of semiconductors and insulators", "design": {"substrate": "CaSnO3", "film": "InGaSb2", "fit": 1}, "method": "One abrupt interface between two stoichiometric slabs in vacuum, at 0 K, with the film strained to the substrate. Indices are on the axes of each space group's standard setting. Each crystal was relaxed beforehand in r²SCAN+rVV10 in VASP. The learned potential PET-MAD ranked its faces and endings, and with D3 chose the arrangement, and but for magnetic metals and some other magnets set the film's thinning and inner displacements and each slab's far face, which DFT holds as they are. r²SCAN+rVV10 in our DFT code (PAW, 480 eV, dipole correction) relaxed up to 6 Å on each side of the interface, and the same atoms of each slab alone, for up to three pairs of endings. The values are those of the pair with the highest work of separation less the cost of its two cuts, which is the potential's less what the bare slabs gain in DFT. Band edges are those of the unstrained bulk crystals in HSE06, plus any spin–orbit shift from r²SCAN in VASP, lined up by the atoms' potentials in each slab's middle, and followed to the interface along any field there.", "check_against_measurements": {"summary": "The valence offsets were compared with published measurements on 103 pairs, whatever face was measured, and the conduction offsets on 40, many of them derived from measured gaps. They were 0.91 and 0.93 eV off (root mean square). Half of the valence offsets were within 0.38 eV, but 19 missed by over 1 eV, and the worst by 3.9 eV. Sorted afterwards, those with a face that is said to be made neutral by a partly filled plane, or with a warning of a field, did no better than predicting no change, and those with a gap of over 6 eV were about 1.2 eV off. The work and the dipole are unchecked. About a fifth of the library was added after this comparison: most of its magnets, ordered alloys and semimetals, every crystal of over 24 atoms, and those with Pr, Nd or a noble gas.", "properties": {"valence offset": {"bar": "missed, with a mean error in a change of 0.92 eV, against a bar of 0.35 and 1.76 for predicting no change", "least_change_taken_as_resolved": "0.95 eV"}, "conduction offset": {"bar": "missed, with a mean error in a change of 0.70 eV, against a bar of 0.35 and 1.42 for predicting no change", "least_change_taken_as_resolved": "0.95 eV"}}}, "warnings": ["Under this face, InGaSb₂'s ordered cell has planes with unlike shares of In and Ga, where a random alloy's are alike. So its bare levels and the values belong to this ordering and ending, and needn't be the alloy's.", "InGaSb₂ is a small ordered cell, which stands for a crystal whose mixed atoms are usually disordered. Its gap and band edges may differ from a random one's by a few tenths of an eV.", "Nothing tests how far the two crystals would react in time, or whether this interface could be grown. Other faces, endings or oxygen contents can give very different values."], "caution": "Some of these results are doubtful; see the notes after them.", "substrate": {"formula": "CaSnO3", "space_group": "Pnma", "lattice_lengths_A": [5.683, 7.885, 5.51], "face": "(100)", "cells_in_the_ending": 1, "outer_planes_before_relaxing": "O₂, CaO at 0.9 Å, Sn₂O at 1.2 Å, Ca at 1.4 Å", "on_the_relaxed_bare_face": "each element's outermost atom lies at a depth of 0.0 Å for O, 0.6 Å for Ca and 1.0 Å for Sn", "hse06_gap_eV": 4.21, "r2scan_rvv10_gap_without_spin_orbit_coupling_eV": 3.25, "spin_orbit_coupling_included": true, "bare_ionisation_energy_eV": 8.12, "bare_electron_affinity_eV": 3.91}, "film": {"formula": "InGaSb2", "space_group": "P-4m2", "lattice_lengths_A": [4.445, 4.445, 6.388], "face": "(100)", "cells_in_the_ending": 1, "outer_planes_before_relaxing": "GaSb, InSb at 2.2 Å", "on_the_relaxed_bare_face": "each element's outermost atom lies at a depth of 0.0 Å for Sb, 0.9 Å for Ga and 2.4 Å for In", "note": "The lattice lengths are the unstrained crystal's, and the bare levels the strained film's.", "hse06_gap_eV": 0.11, "r2scan_rvv10_gap_without_spin_orbit_coupling_eV": 0.06, "spin_orbit_coupling_included": true, "bare_ionisation_energy_eV": 4.61, "bare_electron_affinity_eV": 4.5}, "fit": "3 cells of InGaSb₂(100) on 2 of CaSnO₃(100), with [011] along [010], in 86.9 Å² and 200 atoms; the film is strained by +1.8% and +0.2% in the plane and −0.4% along its normal", "values": {"valence_offset_eV": 2.8, "conduction_offset_eV": -1.29, "work_of_separation_J_per_m2": 1.02, "shortest_distance_across_A": 1.83, "interface_dipole_eV": -0.71, "alignment": "straddling (type I), with the lower conduction edge in InGaSb₂ and the higher valence edge in InGaSb₂"}, "standard_errors": {}, "definitions": {"valence_offset_eV": "The film's valence edge less the substrate's.", "conduction_offset_eV": "The film's conduction edge less the substrate's.", "work_of_separation_J_per_m2": "The energy to part the interface into two relaxed slabs, with the film still strained.", "shortest_distance_across_A": "The shortest distance between an atom of the substrate and one of the film.", "interface_dipole_eV": "How far joining raises the film's levels against the substrate's, from where a common vacuum level puts them."}, "search": ["the learned potential PET-MAD, with D3's dispersion, relaxed 32 placings of 2 pairs of endings, and has a work of separation of 1.10 J/m² for this one", "CaSnO₃ ends, before relaxing and in one cell of its face, in O₂, CaO at 0.9 Å, Sn₂O at 1.2 Å, Ca at 1.4 Å", "InGaSb₂ ends, before relaxing and in one cell of its face, in GaSb, InSb at 2.2 Å", "InGaSb₂'s indices are on its ordered cell's axes, and its (100) is the (110) face of its parent zincblende"], "other_endings": ["in the same DFT with InGaSb₂ ending in InSb, GaSb at 2.2 Å, which ranks 0.16 J/m² behind: valence offset +3.39 eV, conduction offset −0.71 eV, dipole −0.26 eV and work of separation 0.87 J/m², with a bare ionisation energy of 4.47 eV for InGaSb₂ and Sb–O nearest across (its joined cell's furthest atom, of O, moved 2.27 Å; less sure, for a rearranged joined cell)"], "bonding": "shortest distance across 1.83 Å (Ga–O, the film's atom first); contacts within 1.17 times their covalent radii and 0.7 Å of both atoms' shortest: Ga–O 3.5 per nm² at 1.83–1.90 Å, Sb–O 2.3 per nm² at 2.01–2.03 Å, Sb–Ca 1.2 per nm² at 3.49 Å", "structure": {"cell_A": [[0.0, 7.885, 0.0], [-11.02, 0.0, 0.0], [0.0, 0.0, 56.0]], "symbols": "O O Ca O Sn Sn O Ca O O O O Ca O Sn Sn O Ca O O O O Ca O Sn Sn O Ca O O O O Ca O Sn Sn O Ca O O O O Ca O Sn Sn O Ca O O O O Ca O Sn Sn O Ca O O O O Ca O Sn Sn O Ca O O O O Ca O Sn Sn O Ca O O O O Ca O Sn Sn O Ca O O O O Ca O Sn Sn O Ca O O O O Ca O Sn Sn O Ca O O O O Ca O Sn Sn O Ca O O O O Ca O Sn Sn O Ca O O O O Ca O Sn Sn O Ca O O In Sb Ga Sb In Sb Ga Sb In Sb Ga Sb In Sb Ga Sb In Sb Ga Sb In Sb Ga Sb In Sb Ga Sb In Sb Ga Sb In Sb Ga Sb In Sb Ga Sb In Sb Ga Sb In Sb Ga Sb In Sb Ga Sb In Sb Ga Sb In Sb Ga Sb", "substrate_atoms": 140, "positions_from_the_learned_potential_A": [[-1.69, 3.8, 7.58], [-1.69, 0.14, 7.58], [-2.52, 5.92, 8.22], [-4.84, 1.97, 8.24], [-5.55, 0.09, 8.63], [-5.55, 3.85, 8.63], [-0.26, 5.91, 8.67], [-2.64, 1.97, 8.6], [-3.78, 4.33, 9.57], [-3.78, 7.5, 9.57], [-0.98, 3.56, 10.38], [-0.98, 0.38, 10.39], [-5.41, 5.91, 11.07], [-3.31, 1.97, 11.1], [-2.75, 0.02, 11.34], [-2.75, 3.92, 11.34], [-2.2, 5.91, 11.51], [-0.04, 1.97, 11.74], [-4.4, 4.37, 12.51], [-4.39, 7.46, 12.51], [-1.67, 3.52, 13.07], [-1.67, 0.43, 13.07], [-2.83, 5.91, 13.9], [-4.94, 1.97, 13.99], [-5.51, 0.0, 14.21], [-5.51, 3.94, 14.21], [-0.57, 5.91, 14.43], [-2.68, 1.97, 14.52], [-3.84, 4.37, 15.35], [-3.84, 7.46, 15.35], [-1.09, 3.52, 15.91], [-1.09, 0.43, 15.91], [-5.43, 5.91, 16.74], [-3.32, 1.97, 16.83], [-2.76, 0.0, 17.05], [-2.76, 3.94, 17.05], [-2.19, 5.91, 17.27], [-0.08, 1.97, 17.36], [-4.42, 4.37, 18.19], [-4.42, 7.46, 18.19], [-1.67, 3.52, 18.75], [-1.67, 0.43, 18.75], [-2.83, 5.91, 19.59], [-4.94, 1.97, 19.67], [-5.51, 0.0, 19.89], [-5.51, 3.94, 19.89], [-0.57, 5.91, 20.11], [-2.68, 1.97, 20.2], [-3.84, 4.37, 21.03], [-3.84, 7.46, 21.03], [-1.07, 3.54, 21.63], [-1.1, 0.44, 21.55], [-5.41, 5.95, 22.41], [-3.33, 2.01, 22.53], [-2.77, 0.01, 22.67], [-2.77, 3.98, 22.7], [-2.17, 5.93, 22.93], [-0.1, 1.93, 22.96], [-4.42, 4.5, 23.95], [-4.38, 7.45, 23.92], [-1.66, 3.61, 24.42], [-1.63, 0.49, 24.24], [-2.83, 5.96, 25.18], [-4.83, 2.01, 25.2], [-5.42, 0.05, 25.73], [-5.45, 3.88, 25.62], [-0.63, 5.85, 25.79], [-2.66, 2.05, 25.7], [-3.52, 4.21, 26.6], [-1.83, 0.26, 26.77], [-7.2, 3.8, 7.58], [-7.2, 0.14, 7.58], [-8.04, 5.92, 8.22], [-10.35, 1.97, 8.24], [-0.04, 0.09, 8.63], [-0.04, 3.85, 8.63], [-5.77, 5.91, 8.67], [-8.15, 1.97, 8.6], [-9.29, 4.33, 9.57], [-9.29, 7.5, 9.57], [-6.49, 3.56, 10.38], [-6.49, 0.38, 10.39], [-10.92, 5.91, 11.07], [-8.82, 1.97, 11.1], [-8.26, 0.02, 11.34], [-8.26, 3.92, 11.34], [-7.71, 5.91, 11.51], [-5.55, 1.97, 11.74], [-9.91, 4.37, 12.51], [-9.9, 7.46, 12.51], [-7.18, 3.52, 13.07], [-7.18, 0.43, 13.07], [-8.34, 5.91, 13.9], [-10.45, 1.97, 13.99], [0.0, 0.0, 14.21], [0.0, 3.94, 14.21], [-6.08, 5.91, 14.43], [-8.19, 1.97, 14.52], [-9.35, 4.37, 15.35], [-9.35, 7.46, 15.35], [-6.6, 3.52, 15.91], [-6.6, 0.43, 15.91], [-10.94, 5.91, 16.74], [-8.83, 1.97, 16.83], [-8.27, 0.0, 17.05], [-8.27, 3.94, 17.05], [-7.7, 5.91, 17.27], [-5.59, 1.97, 17.36], [-9.93, 4.37, 18.19], [-9.93, 7.46, 18.19], [-7.18, 3.52, 18.75], [-7.18, 0.43, 18.75], [-8.34, 5.91, 19.59], [-10.45, 1.97, 19.67], [0.0, 0.0, 19.89], [0.0, 3.94, 19.89], [-6.08, 5.91, 20.11], [-8.19, 1.97, 20.2], [-9.35, 4.37, 21.03], [-9.35, 7.46, 21.03], [-6.58, 3.5, 21.62], [-6.59, 0.38, 21.65], [-10.94, 5.91, 22.39], [-8.79, 1.96, 22.74], [-8.25, 7.83, 22.76], [-8.22, 3.97, 22.73], [-7.65, 5.9, 23.05], [-5.57, 1.93, 23.0], [-9.84, 4.43, 23.91], [-9.93, 7.46, 23.93], [-7.16, 3.53, 24.51], [-7.18, 0.25, 24.6], [-8.35, 5.92, 25.43], [-10.74, 1.98, 25.4], [-0.17, 7.82, 25.53], [-10.99, 4.01, 25.47], [-6.31, 5.5, 26.53], [-8.46, 1.9, 25.51], [-9.46, 4.0, 26.8], [-9.52, 7.68, 26.72], [-1.78, 3.55, 47.68], [-2.77, 1.05, 48.42], [-2.06, 0.02, 46.06], [-3.04, 5.38, 46.0], [-2.03, 3.92, 43.79], [-2.89, 1.22, 43.79], [-2.03, 7.87, 41.58], [-3.01, 5.35, 41.58], [-2.03, 3.92, 39.37], [-2.89, 1.22, 39.37], [-2.03, 7.87, 37.15], [-3.01, 5.35, 37.15], [-2.03, 3.92, 34.94], [-2.89, 1.22, 34.94], [-2.06, 7.84, 32.75], [-2.99, 5.29, 32.68], [-2.07, 3.74, 30.49], [-2.89, 1.06, 30.48], [-1.73, 7.54, 28.5], [-3.29, 5.18, 28.41], [-9.12, 6.18, 47.68], [-10.11, 3.68, 48.42], [-9.41, 2.65, 46.06], [-10.39, 0.13, 46.0], [-9.38, 6.54, 43.79], [-10.24, 3.85, 43.79], [-9.38, 2.61, 41.58], [-10.36, 0.09, 41.58], [-9.38, 6.54, 39.37], [-10.24, 3.85, 39.37], [-9.38, 2.61, 37.15], [-10.36, 0.09, 37.15], [-9.38, 6.54, 34.94], [-10.24, 3.85, 34.94], [-9.36, 2.65, 32.74], [-10.4, 0.17, 32.78], [-9.3, 6.63, 30.68], [-10.3, 4.02, 30.63], [-9.21, 3.08, 28.46], [-10.11, 0.4, 28.59], [-5.45, 0.93, 47.68], [-6.44, 6.31, 48.42], [-5.73, 5.28, 46.06], [-6.71, 2.76, 46.0], [-5.7, 1.29, 43.79], [-6.56, 6.48, 43.79], [-5.7, 5.24, 41.58], [-6.69, 2.72, 41.58], [-5.7, 1.29, 39.37], [-6.56, 6.48, 39.37], [-5.7, 5.24, 37.15], [-6.69, 2.72, 37.15], [-5.7, 1.29, 34.94], [-6.56, 6.48, 34.94], [-5.66, 5.2, 32.77], [-6.67, 2.71, 32.71], [-5.69, 1.29, 30.49], [-6.56, 6.51, 30.62], [-5.97, 5.21, 28.43], [-6.6, 2.62, 28.19]], "relaxed_positions_A": [[-1.69, 3.8, 7.58], [-1.69, 0.14, 7.58], [-2.52, 5.92, 8.22], [-4.84, 1.97, 8.24], [-5.55, 0.09, 8.63], [-5.55, 3.85, 8.63], [-0.26, 5.91, 8.67], [-2.64, 1.97, 8.6], [-3.78, 4.33, 9.57], [-3.78, 7.5, 9.57], [-0.98, 3.56, 10.38], [-0.98, 0.38, 10.39], [-5.41, 5.91, 11.07], [-3.31, 1.97, 11.1], [-2.75, 0.02, 11.34], [-2.75, 3.92, 11.34], [-2.2, 5.91, 11.51], [-0.04, 1.97, 11.74], [-4.4, 4.37, 12.51], [-4.39, 7.46, 12.51], [-1.67, 3.52, 13.07], [-1.67, 0.43, 13.07], [-2.83, 5.91, 13.9], [-4.94, 1.97, 13.99], [-5.51, 0.0, 14.21], [-5.51, 3.94, 14.21], [-0.57, 5.91, 14.43], [-2.68, 1.97, 14.52], [-3.84, 4.37, 15.35], [-3.84, 7.46, 15.35], [-1.09, 3.52, 15.91], [-1.09, 0.43, 15.91], [-5.43, 5.91, 16.74], [-3.32, 1.97, 16.83], [-2.76, 0.0, 17.05], [-2.76, 3.94, 17.05], [-2.19, 5.91, 17.27], [-0.08, 1.97, 17.36], [-4.42, 4.37, 18.19], [-4.42, 7.46, 18.19], [-1.67, 3.52, 18.75], [-1.67, 0.43, 18.75], [-2.83, 5.91, 19.59], [-4.94, 1.97, 19.67], [-5.51, 0.0, 19.89], [-5.51, 3.94, 19.89], [-0.57, 5.91, 20.11], [-2.68, 1.97, 20.2], [-3.84, 4.37, 21.03], [-3.84, 7.46, 21.03], [-1.08, 3.56, 21.59], [-1.11, 0.56, 21.51], [-5.38, 6.0, 22.41], [-3.38, 2.0, 22.5], [-2.73, 0.03, 22.64], [-2.77, 3.95, 22.71], [-2.19, 5.94, 22.85], [-0.09, 2.13, 23.12], [-4.41, 4.55, 23.92], [-4.33, 7.5, 23.92], [-1.69, 3.59, 24.37], [-1.58, 0.45, 24.2], [-2.68, 5.93, 25.12], [-4.8, 2.03, 25.28], [-5.47, 0.04, 25.66], [-5.41, 3.92, 25.55], [-0.38, 5.8, 25.55], [-2.6, 1.97, 25.62], [-3.58, 4.31, 26.58], [-1.91, 0.03, 26.69], [-7.2, 3.8, 7.58], [-7.2, 0.14, 7.58], [-8.04, 5.92, 8.22], [-10.35, 1.97, 8.24], [-0.04, 0.09, 8.63], [-0.04, 3.85, 8.63], [-5.77, 5.91, 8.67], [-8.15, 1.97, 8.6], [-9.29, 4.33, 9.57], [-9.29, 7.5, 9.57], [-6.49, 3.56, 10.38], [-6.49, 0.38, 10.39], [-10.92, 5.91, 11.07], [-8.82, 1.97, 11.1], [-8.26, 0.02, 11.34], [-8.26, 3.92, 11.34], [-7.71, 5.91, 11.51], [-5.55, 1.97, 11.74], [-9.91, 4.37, 12.51], [-9.9, 7.46, 12.51], [-7.18, 3.52, 13.07], [-7.18, 0.43, 13.07], [-8.34, 5.91, 13.9], [-10.45, 1.97, 13.99], [0.0, 0.0, 14.21], [0.0, 3.94, 14.21], [-6.08, 5.91, 14.43], [-8.19, 1.97, 14.52], [-9.35, 4.37, 15.35], [-9.35, 7.46, 15.35], [-6.6, 3.52, 15.91], [-6.6, 0.43, 15.91], [-10.94, 5.91, 16.74], [-8.83, 1.97, 16.83], [-8.27, 0.0, 17.05], [-8.27, 3.94, 17.05], [-7.7, 5.91, 17.27], [-5.59, 1.97, 17.36], [-9.93, 4.37, 18.19], [-9.93, 7.46, 18.19], [-7.18, 3.52, 18.75], [-7.18, 0.43, 18.75], [-8.34, 5.91, 19.59], [-10.45, 1.97, 19.67], [0.0, 0.0, 19.89], [0.0, 3.94, 19.89], [-6.08, 5.91, 20.11], [-8.19, 1.97, 20.2], [-9.35, 4.37, 21.03], [-9.35, 7.46, 21.03], [-6.59, 3.47, 21.58], [-6.58, 0.37, 21.61], [-10.93, 5.74, 22.58], [-8.76, 1.92, 22.67], [-8.25, 7.81, 22.75], [-8.21, 3.96, 22.72], [-7.6, 5.9, 23.05], [-5.62, 1.91, 23.04], [-9.76, 4.17, 23.95], [-9.84, 7.39, 23.95], [-7.06, 3.51, 24.44], [-7.11, 0.44, 24.47], [-8.64, 5.65, 25.44], [-10.78, 1.88, 25.48], [-0.11, 7.78, 25.51], [-11.37, 3.84, 26.29], [-6.46, 5.29, 26.62], [-8.55, 2.05, 25.35], [-9.33, 3.84, 26.88], [-9.5, 7.57, 26.79], [-1.79, 3.36, 47.68], [-2.79, 0.86, 48.42], [-2.08, -0.18, 46.06], [-3.06, 5.19, 46.01], [-2.05, 3.72, 43.8], [-2.91, 1.02, 43.8], [-2.05, 7.67, 41.59], [-3.03, 5.15, 41.59], [-2.05, 3.72, 39.37], [-2.91, 1.02, 39.37], [-2.05, 7.67, 37.16], [-3.03, 5.15, 37.16], [-2.05, 3.72, 34.95], [-2.91, 1.02, 34.95], [-2.08, 7.63, 32.76], [-3.0, 5.08, 32.67], [-2.09, 3.55, 30.41], [-2.89, 0.86, 30.49], [-1.74, 7.41, 28.43], [-3.36, 5.11, 28.44], [-9.14, 5.99, 47.68], [-10.13, 3.49, 48.42], [-9.43, 2.45, 46.06], [-10.41, -0.07, 46.01], [-9.4, 6.35, 43.8], [-10.26, 3.65, 43.8], [-9.39, 2.41, 41.59], [-10.38, -0.11, 41.59], [-9.4, 6.35, 39.37], [-10.26, 3.65, 39.37], [-9.39, 2.41, 37.16], [-10.38, -0.11, 37.16], [-9.4, 6.35, 34.95], [-10.26, 3.65, 34.95], [-9.38, 2.45, 32.75], [-10.42, -0.03, 32.8], [-9.38, 6.42, 30.67], [-10.32, 3.79, 30.64], [-9.09, 2.94, 28.5], [-10.13, 0.26, 28.6], [-5.47, 0.73, 47.68], [-6.46, 6.12, 48.42], [-5.75, 5.08, 46.06], [-6.73, 2.56, 46.01], [-5.72, 1.09, 43.8], [-6.58, 6.28, 43.8], [-5.72, 5.04, 41.59], [-6.71, 2.52, 41.59], [-5.72, 1.09, 39.37], [-6.58, 6.28, 39.37], [-5.72, 5.04, 37.16], [-6.71, 2.52, 37.16], [-5.72, 1.09, 34.95], [-6.58, 6.28, 34.95], [-5.68, 5.01, 32.77], [-6.69, 2.51, 32.72], [-5.71, 1.07, 30.51], [-6.63, 6.3, 30.64], [-6.05, 4.96, 28.44], [-6.57, 2.36, 28.21]], "largest_force_eV_per_A": 0.028}, "notes_on_the_results": {"warnings": ["r²SCAN inverts InGaSb₂'s bands, at least with spin–orbit coupling, so its shifts are those of its p and s levels at Γ, which were told apart once beforehand. Its edges are less sure for that.", "The joined cell has rearranged, moving an atom of O in CaSnO₃ by 2.0 Å, and another search could end elsewhere."]}, "run_times": ["structure search with the learned potential PET-MAD and D3 (200 atoms): 553 s on 16 vCPUs (AMD EPYC).", "r²SCAN+rVV10 potentials and edges of a bulk crystal in our DFT code, 2 runs (4 to 20 atoms): 4 to 6 s each on 16 vCPUs (AMD EPYC).", "HSE06 band edges of a bulk crystal in our DFT code (20 atoms): 8 s on 60 vCPUs (AMD EPYC).", "HSE06 band edges of a bulk crystal in our DFT code (4 atoms): 6 s on 16 vCPUs (AMD EPYC).", "r²SCAN+rVV10 relaxation of a slab in our DFT code, 6 runs (60 to 200 atoms): 56 to 2,669 s each on 16 vCPUs (AMD EPYC, Intel Xeon).", "r²SCAN+rVV10 single point of a slab in our DFT code, 5 runs (60 to 200 atoms): 36 to 564 s each on 16 vCPUs (AMD EPYC)."]}